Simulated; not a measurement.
{"formula": "Ce(NH3)3Cl3", "space_group": "P-1", "property": "refractive index and optical absorption", "method": {"name": "r²SCAN+rVV10 by independent particles, moved to HSE06's gap, without excitons, local fields, phonons or spin–orbit coupling", "program": "dft", "known_error": "We have no test on magnets, and in our tests on 54 other crystals with direct gaps over 1.2 eV, it missed the refractive index measured below the gap by 3% on average."}, "notes": ["Spin–orbit coupling, which is left out, splits a partly filled f shell, and may change the gap and this spectrum markedly.", "The onsets share the error of HSE06's gap. We have no test on such magnets, and in our tests on 44 magnetic insulators of 3d metals HSE06 missed the measured gap by 0.7 eV on average.", "Coordinates of k are in the reciprocal axes of the conventional cell.", "The remaining notes are on the crystal's structure and ground state.", "r²SCAN leaves the 4f electron of trivalent Ce at the Fermi level, which can make an insulator a metal. A partly filled 4f shell has several states in r²SCAN, and a calculation can end in one that is up to 0.1 eV per atom above the lowest.", "r²SCAN+rVV10 can choose the wrong magnetic order, or give one to a crystal that really has none."], "caution": "Some of these results are doubtful; see the notes after them.", "structure": {"cell": {"a": 5.901, "b": 7.237, "c": 9.955, "alpha": 85.68, "beta": 86.42, "gamma": 86.08}, "sites": [["Ce", "1a", 0, 0, 0], ["Ce", "1h", 0.5, 0.5, 0.5], ["N", "2i", 0.2057, 0.9922, 0.761], ["N", "2i", 0.1999, 0.6809, 0.0727], ["N", "2i", 0.2304, 0.2774, 0.4114], ["H", "2i", 0.0676, 0.2869, 0.4524], ["H", "2i", 0.1042, 0.0548, 0.6895], ["H", "2i", 0.0967, 0.605, 0.1383], ["H", "2i", 0.2192, 0.2945, 0.3091], ["H", "2i", 0.2403, 0.8577, 0.7379], ["H", "2i", 0.348, 0.6892, 0.1184], ["H", "2i", 0.285, 0.1413, 0.4289], ["H", "2i", 0.3565, 0.0539, 0.7514], ["H", "2i", 0.241, 0.6018, -0.0069], ["Cl", "2i", 0.261, 0.8111, 0.3978], ["Cl", "2i", 0.2451, 0.5073, 0.7384], ["Cl", "2i", 0.3249, 0.1994, 0.0877]], "relaxed_in": "r²SCAN+rVV10", "starting_structure": "a guess, made by putting other elements into another crystal's structure, and relaxing or resizing it with learned potentials"}, "values": {"refractive_index_at_long_wavelengths": 1.55, "electronic_permittivity": 2.4, "refractive_index_at_589_nm": 1.56, "refractive_index_at_589_nm_by_polarisation": {"at 46° from c": 1.56, "at 28° from b": 1.56, "at 42° from a": 1.57}, "birefringence_at_long_wavelengths": 0.012, "birefringence_at_589_nm": 0.013, "abbe_number": 74, "onset_of_direct_absorption_at_1_per_μm_eV": 6.34, "onset_above_band_gap_eV": 1.57, "onset_of_direct_absorption_at_10_per_μm_eV": 8.69, "direct_absorption_at_589_nm_per_μm": 0, "efficiency_of_an_ideal_solar_cell_0.5_μm_thick_by_direct_absorption_percent": 0.0}, "ground_state": {"method": "r²SCAN+rVV10", "program": "dft", "energy_above_hull_meV_per_atom": 8, "magnetic_order": "ferromagnetic", "kind_of_order_is_decided_in_this_method": false}, "notes_on_the_results": {"notes": ["Every transition is moved up by 3.64 eV, which makes the least direct gap 4.77 eV, as in HSE06. That is also its band gap.", "The transition across r²SCAN+rVV10's least direct gap, at the zone-boundary point k = (0, 0.5, 0.5), is forbidden or nearly so: its Kane energy 2|p|²/m is under 0.01 eV. No transition at that point up to 3.0 eV higher has a mean Kane energy of 1 eV.", "Direct absorption that is under 1 per μm, but can still matter in a thick piece, begins at the least direct gap of 4.77 eV.", "Some polarisation reaches 1 per μm at 6.27 eV, and at 6.52 eV all of them do, a spread of 0.24 eV. The first polarisation lies at 27° from a and the last at 43° from c, 88° apart.", "Up to 12 eV, the mean ε₂, smoothed by 0.1 eV, has peaks of 0.22 at 6.6 eV and 3.4 at 10.2 eV.", "The shift exceeds the gap that it corrects, so the strength of the absorption near the edge is uncertain. Where that absorption is strong, the index is uncertain too, even at long wavelengths. In a magnet one shift for all transitions is crude, and those within an ion's own shell, which colour many such crystals, are missing. r²SCAN+rVV10 misplaces the f levels of Ce, so the transitions from or to them are unreliable.", "The remaining notes are on the crystal's structure and ground state.", "The crystal lies 8 meV per atom above another structure of this formula, one built by analogy with a form of InN₃H₉Cl₃, in space group P1.", "The magnetic order is undecided, since the lowest states are too close to rank with confidence.", "Beside the open 4f shell of trivalent Ce, the gap in r²SCAN+rVV10 usually opens at the 4f levels, and one of this size was typically a third of HSE06's in our tests."]}, "run_times": {"this_property": ["HSE06 single point with band energies (32 atoms, 18 k-points, bands at 6 k-points, spin-polarised): 9.0 min on 16 vCPUs (Intel Xeon).", "r²SCAN+rVV10 single point with independent-particle optics, 2 runs (32 atoms, 96 k-points, spin-polarised): 4.8 min (1 k-point for the optics, 65 empty bands) and 21 min (116 empty bands, k·p interpolation between the k-points) on 16 vCPUs (Intel Xeon).", "Together these used 9.2 vCPU-hours."]}}